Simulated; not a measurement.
{"reaction": "TaCl5 + Ga(CH3)3 → Ta(CH3)Cl4 + Ga(CH3)2Cl", "what": "Exchange of ligands in the gas: Cl on Ta changes places with CH3 on the Ga of Ga(CH3)3.", "about": "One reaction of two uncharged molecules in the gas. The first is a precursor for atomic layer or chemical vapour deposition, a fragment of one or the product of its earlier exchanges, and the other a co-reactant, etchant, by-product or radical that it may meet. Such reactions run where doses overlap, and are only analogues of those on a surface. The reaction was listed by rule, so the same pair may react faster in another way, and its molecules may never have been made. Each is taken as a monomer, though some, such as BH3 and many of Al's, dimerise. Formulas show which atoms are joined, and no multiple bonds.", "method": {"program": "PySCF 2.15.1, in Gaussian basis sets with density fitting. Elements beyond Kr have scalar-relativistic core potentials, and lighter ones no relativity.", "search": "The learned potential OrbMol-v2 searched each molecule's shapes, conformers and spins. It sought the path from random guesses with the bonds half made, and by drawing the free molecules together, and followed each saddle down on both sides. Isomers of one complex are taken to interconvert freely.", "structures": "The lowest few forms of each molecule and the lowest path's saddles were relaxed in ωB97X-D3(BJ), in def2-TZVP with def2-SVP on C and H. So were that path's intermediates, and the reactants' complex and the deepest one where the potential binds them by over 34 kJ/mol, in one whole spin. That functional also gave the harmonic vibrations (by finite differences), the dipoles, the Mayer bond orders and the Hirshfeld charges, whose free atoms are spherical, spin-restricted Hartree–Fock ones.", "energies": "Single points on those structures in def2-TZVPD, with no counterpoise correction. ωB97M-V is the main method, and each molecule has the spin that is lowest in it. Open shells are unrestricted, and so is a singlet saddle, pair's complex or molecule with a partly filled d shell, where ωB97X-D3(BJ) finds that lower. Those states were tested for stability only in that functional, from which the others start. The d⁰ molecules of Cr, Ru and Os were tested too, unless a doubt says otherwise, but are taken as open shells only where all four functionals prefer that by 8 kJ/mol or more, since exact exchange favours it. Other singlet molecules are restricted and untested. r²SCAN has no exact exchange, and usually puts barriers too low. Spin–orbit coupling is left out, but for the levels of free O, OH and halogen atoms, which are from separate first-order PBE0 runs in our DFT code.", "CCSD(T)": "On restricted Hartree–Fock orbitals with a frozen core, in def2-TZVPP, plus MP2's change on going to def2-QZVPP. It isn't extrapolated to a complete basis. Transition metals' outer s and p shells, and the d shells of Ga to Br and In to I, are correlated in these valence bases with no counterpoise correction, which overbinds their saddles and complexes (by up to 26 kJ/mol, or 39%, in a few tests in MP2).", "thermal_terms": "Ideal gases at 1 bar, of rigid rotors with unscaled harmonic vibrations, each in one conformer. The entropy of modes under about 100 cm⁻¹ is damped by Grimme's formula. All the methods share these terms.", "rates": "Transition-state theory from the free reactants over each saddle, with Eckart's tunnelling. That is in series with their meeting, as hard spheres 5 Å across, and with the products' parting, by detailed balance with such a meeting (or for a single product, with its falling apart at kT/h). They're forward rates, in the limit of high pressure, with any complex in a steady state. An error of 10 kJ/mol changes one eightfold at 300 °C. The shared entropies' error can be tenfold too, and isn't in the spread."}, "known_errors": ["Against measurements on small molecules, ωB97M-V missed three of our five marks. Its reaction enthalpies are off by 7 kJ/mol on average (8%) in 27 cases with no transition metal, which passed, and by 20 (24%) in 14 with one, which missed. Its 16 rates of abstraction are off threefold on average, which passed. Its 12 other rates are off twentyfold, and their changes between like cases by 106%, which missed. The worst are its only two of transition metals: Ti(NMe2)4 with NH3 is ten million times too slow, for no known reason, and Fe(CO)4 with H2, which changes spin, 20,000 times too fast. Its 20 activation energies are off by 7 kJ/mol (42%), which missed. In that order CCSD(T), which lacks that Ti case, is off by 6%, 16%, elevenfold, eightfold and 21%. Four more cases have no calculated rate. Nearly all the rates are of silanes and germanes, and none is of Mo, W, Ru, Rh or Ir, nor of an exchange between centres, a silylation, an addition to an oxo or a transfer of O.", "In 47 random cases with a rate, most of them small, a separate search from other random starts gave one over ten times higher in 1 (2%), by 300,000 times, and over ten times lower in 2.", "DFT refines only the potential's lowest saddle for a stage, unless that fails. "], "molecules": {"TaCl5": {"spin": "singlet", "reacting_bonds": ["Ta–Cl 2.27 Å, order 1.22"], "charges_e": ["Ta +0.61"], "dipole_D": 0.0, "symmetry_number": 6}, "Ga(CH3)3": {"spin": "singlet", "reacting_bonds": ["Ga–C 1.97 Å, order 1.03"], "charges_e": ["Ga +0.52"], "dipole_D": 0.0, "symmetry_number": 6}, "Ta(CH3)Cl4": {"spin": "singlet", "reacting_bonds": ["Ta–C 2.13 Å, order 1.11"], "charges_e": ["Ta +0.63"], "dipole_D": 1.41, "symmetry_number": 2}, "Ga(CH3)2Cl": {"spin": "singlet", "reacting_bonds": ["Ga–Cl 2.17 Å, order 1.04"], "charges_e": ["Ga +0.53"], "dipole_D": 2.94, "symmetry_number": 2}}, "reaction_enthalpy_at_298_K_kJ_mol": {"ωB97M-V": -24.5, "PW6B95-D3(BJ)": -20.5, "PBE0-D3(BJ)": -21.3, "r²SCAN-D4": -18.9, "CCSD(T)": -19.7, "range": "5.6 kJ/mol, 27% of their mean size", "signs": "agree"}, "of_which_zero_point_kJ_mol": 1.7, "reaction_entropy_at_298_K_J_mol_K": 14.8, "ωB97M-V_reaction_free_energy_at_1_bar_kJ_mol": {"100 °C": -30.2, "200 °C": -31.9, "300 °C": -33.6, "400 °C": -35.4}, "paths": [{"whole_spin": "singlet", "tries": 128, "path": "The lowest found. A lower one may exist.", "stages": [{"saddle_between": "the reactants' complex and an intermediate with both the old and the new bonds, by descents in DFT", "imaginary_mode_cm-1": "21i", "enthalpy_over_the_free_reactants_at_298_K_kJ_mol": {"ωB97M-V": -21.3, "PW6B95-D3(BJ)": -21.4, "PBE0-D3(BJ)": -20.0, "r²SCAN-D4": -18.9, "range": "2.5 kJ/mol, 12% of their mean size", "signs": "agree"}, "of_which_zero_point_kJ_mol": 4.1, "entropy_at_298_K_J_mol_K": -166.9, "parting": ["Ta–Cl 2.34 Å, order 1.02", "Ga–C 1.99 Å, order 0.99"], "forming": ["Ta–C 3.87 Å, order 0.04", "Ga–Cl 2.83 Å, order 0.11"], "charge_on_the_first_reactants_atoms_e": 0.18, "structure_Å": "Ta 0.00 0.00 0.00; Cl -0.15 -0.35 -2.24; Cl -2.12 -0.86 0.26; Cl 2.22 0.69 -0.33; Cl -0.60 2.06 0.67; Cl 0.74 -1.36 1.67; Ga 3.52 -1.68 -1.19; C 4.53 -1.75 0.51; H 5.20 -2.62 0.51; H 3.86 -1.85 1.37; H 5.15 -0.85 0.66; C 2.03 -2.96 -1.45; H 1.47 -2.80 -2.38; H 1.31 -3.02 -0.61; H 2.49 -3.96 -1.51; C 4.19 -0.71 -2.77; H 4.77 -1.39 -3.42; H 3.36 -0.31 -3.38; H 4.86 0.13 -2.50"}, {"no_barrier": "On the potential the free products can fall together into an intermediate with both the old and the new bonds with no barrier. ωB97X-D3(BJ) single points at 19 places on that approach, from +2 to -61 kJ/mol over those molecules in their lowest spins, show none over 4 kJ/mol, though one between two of them wouldn't show, and that functional and basis tend to bind more than ωB97M-V does."}], "lowest_complexes_found": [{"what": "the products' complex", "enthalpy_over_the_free_reactants_at_298_K_kJ_mol": {"ωB97M-V": -90.9, "PW6B95-D3(BJ)": -84.8, "PBE0-D3(BJ)": -82.1, "r²SCAN-D4": -76.8, "range": "14.1 kJ/mol, 17% of their mean size", "signs": "agree"}, "entropy_at_298_K_J_mol_K": -170.8, "parting": ["Ta–Cl 2.53 Å, order 0.63", "Ga–C 3.79 Å, order 0.00"], "forming": ["Ta–C 2.17 Å, order 1.11", "Ga–Cl 2.39 Å, order 0.47"], "other_bonds_between_the_two": ["Cl–Ga 2.37 Å, order 0.49"], "charge_on_the_first_reactants_atoms_e": -0.02}, {"what": "an intermediate with both the old and the new bonds", "enthalpy_over_the_free_reactants_at_298_K_kJ_mol": {"ωB97M-V": -50.3, "PW6B95-D3(BJ)": -51.8, "PBE0-D3(BJ)": -49.8, "r²SCAN-D4": -46.5, "range": "5.3 kJ/mol, 11% of their mean size", "signs": "agree"}, "entropy_at_298_K_J_mol_K": -186.2, "parting": ["Ta–Cl 2.50 Å, order 0.65", "Ga–C 2.19 Å, order 0.43"], "forming": ["Ta–C 2.36 Å, order 0.70", "Ga–Cl 2.33 Å, order 0.48"], "other_bonds_between_the_two": ["Ta–H 2.26 Å, order 0.13"], "charge_on_the_first_reactants_atoms_e": -0.05}]}], "rates": {"°C": [100, 200, 300, 400], "log10_rate_constant_cm3_per_molecule_and_s": {"ωB97M-V": [-12.2, -12.7, -13.0, -13.2], "PW6B95-D3(BJ)": [-12.2, -12.7, -13.0, -13.2], "PBE0-D3(BJ)": [-12.4, -12.8, -13.1, -13.3], "r²SCAN-D4": [-12.6, -13.0, -13.2, -13.4], "range": [0.4, 0.3, 0.2, 0.2]}, "ωB97M-V_log10_chance_per_collision": [-2.6, -3.1, -3.5, -3.7], "ωB97M-V_limited_at_300_°C_by": "a saddle", "ωB97M-V_tunnelling_factor_at_the_highest_saddle": [1.0, 1.0, 1.0, 1.0]}, "doubts": ["Some of these results are doubtful; see the notes after them."], "notes_on_the_results": {"doubts": ["Its highest saddle lies below the free reactants in electronic energy, where transition-state theory overstates the rate. No barrier was sought on the way into the complex before it."]}, "run_times": ["search over shapes, conformers and spins, with the learned potential OrbMol-v2, 4 runs (6 to 13 atoms): 19 to 28 s each on 4 vCPUs (AMD EPYC, Intel Xeon).", "ωB97X-D3(BJ) relaxations and vibrations, and single points in four functionals, in PySCF, 2 runs (6 to 9 atoms): 490 to 623 s each on 8 vCPUs (AMD EPYC, Intel Xeon).", "ωB97X-D3(BJ) relaxations and vibrations, and single points in four functionals, in PySCF, 2 runs (10 to 13 atoms): 248 to 341 s each on 4 vCPUs (Intel Xeon).", "search for a reaction's path, with the learned potential OrbMol-v2, 2 runs (19 atoms): 479 to 916 s each on 16 vCPUs (AMD EPYC, Intel Xeon).", "ωB97X-D3(BJ) saddle search and vibrations, and single points in four functionals, in PySCF (19 atoms): 11,537 s on 16 vCPUs (Intel Xeon).", "ωB97X-D3(BJ) single points along a path, in PySCF (19 atoms): 1,310 s on 16 vCPUs (Intel Xeon).", "ωB97X-D3(BJ) relaxation of a complex, its vibrations, and single points in four functionals, in PySCF, 2 runs (19 atoms): 3,128 to 6,148 s each on 16 vCPUs (AMD EPYC).", "CCSD(T) in a triple-zeta basis, and MP2 in that and a quadruple-zeta one, in PySCF, 2 runs (6 to 9 atoms): 460 to 1,255 s each on 16 vCPUs (AMD EPYC, Intel Xeon).", "CCSD(T) in a triple-zeta basis, and MP2 in that and a quadruple-zeta one, in PySCF, 2 runs (10 to 13 atoms): 296 to 567 s each on 8 vCPUs (AMD EPYC, Intel Xeon)."]}